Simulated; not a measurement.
{"formula": "Li2BaZrF8", "space_group": "I-4", "property": "effective masses", "method": {"name": "r²SCAN without spin–orbit coupling or phonons, as the bare bands' conductivity masses, averaged over each edge's carriers at 300 K", "program": "The DFT code and BoltzTraP2 26.3.1"}, "notes": ["A carrier's mass is the harmonic mean over directions.", "The distance to the next band is the least at one k-point, among the states within 0.1 eV of the edge.", "A density-of-states mass gives the effective density of states at 300 K, and can lie under the conductivity mass where a band isn't parabolic.", "Values are capped at 50 mₑ. A heavier mass is only rough, and the interpolation's noise can make it far too light.", "Coordinates of k are in the reciprocal axes of the conventional cell.", "The remaining notes are on the crystal's structure and ground state.", "The gap of a halide in r²SCAN is typically 25 to 35% too narrow, by our tests."], "caution": "Some of these results are doubtful; see the notes after them.", "values": {"electron_mass_mₑ": 37, "electron_masses_by_direction_mₑ": {"in the ab plane": 25, "along c": "over 50"}, "electron_density_of_states_mass_mₑ": 23, "effective_density_of_conduction_states_at_300_K_per_cm3": 2.8e+21, "conduction_bottom_at": "zone-boundary point k = (0.5, 0.5, 0)", "distance_to_the_next_conduction_band_eV": 1.05, "hole_mass_mₑ": 8.0, "hole_masses_by_direction_mₑ": {"in the ab plane": 9.4, "along c": 6.1}, "hole_density_of_states_mass_mₑ": 11, "effective_density_of_valence_states_at_300_K_per_cm3": 9.2e+20, "valence_top_at": "Γ", "distance_to_the_next_valence_band_eV": 0.0}, "structure": {"cell": {"a": 5.223, "c": 11.506}, "sites": [["Li", "2a", 0, 0, 0], ["Li", "2c", 0, 0.5, 0.25], ["Ba", "2b", 0, 0, 0.5], ["Zr", "2d", 0, 0.5, 0.75], ["F", "8g", 0.1119, 0.2806, 0.9046], ["F", "8g", 0.1838, 0.792, 0.3056]], "relaxed_in": "r²SCAN", "starting_structure": "a guess, made by putting other elements into a structure that a learned potential had relaxed, and scaling its cell"}, "ground_state": {"method": "r²SCAN", "program": "dft", "energy_above_hull_meV_per_atom": 51, "magnetic_order": "none"}, "notes_on_the_results": {"notes": ["Electrons, whose edge lies at the zone-boundary point k = (0.5, 0.5, 0): 24.9 mₑ in the ab plane and 1400 along c, with a harmonic mean of 37.1. Their density-of-states mass, with all bands and valleys, is 23.3 mₑ. At the edge's own wavevector, the next band lies 1.05 eV higher. Among the states within 0.1 eV of the edge, that vertical distance is no smaller.", "Two bands meet at the valence top, to within 5 meV."], "on_the_method": {"known_error": "We have no test on bands as narrow as its electrons' and holes', whose masses depend strongly on the functional, and whose real carriers often hop as small polarons."}}, "run_times": {"this_property": ["r²SCAN single point with band energies (12 atoms, 75 k-points, bands at 67 k-points): 22 s on 4 vCPUs (Intel Xeon).", "r²SCAN single point with band energies, 3 runs (12 atoms, 75 k-points): from 17 s to 21 s (both of those: bands at 320 k-points) on 16 vCPUs, summing to 59 s.", "BoltzTraP2, band interpolation and Boltzmann transport (12 atoms, 7 bands, 160 irreducible k-points): 5 s on 4 vCPUs (AMD EPYC).", "Together these used 18 vCPU-minutes."]}}